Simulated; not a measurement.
{"series": "Core-level shifts of Mg in rhombohedral LaAlO₃", "what_changes": "its site, its partner and the charge", "about": "These values are gathered from the members' own records, and the series may have further members that aren't given here. A pair of members is compared in the methods that have both. The methods disagree on it if two put it in opposite orders, each by more than any stated margin, and it's otherwise too close to tell if one is within that margin. Signs are counted likewise. A percentage is null where the mean size is within the margin. Agreement between methods doesn't show that they're right.", "quantities": [{"quantity": "its Mg 2p shift, against the line of Mg_Al(-1) in the same crystal, in eV", "methods_and_checks": ["Each is a ΔSCF shift in VASP, with a whole core hole, on r²SCAN's structure in a cell of 160 sites, and is positive for a higher binding energy. A small v is a vacancy. This method missed its lab check: r²SCAN's shifts of hosts' atoms were a mean 56% off those measured for the same bonds at surfaces, at interfaces and in films, mostly too large at charged defects and too small at neutral ones, and its shifts of guests were 89% off. That of Si–H in silicon had the wrong sign, and no metal's line was checked. In our test on one pair of gas molecules, the frozen core of this PAW file for Mg made the Mg 2p shift 13% larger than all-electron ΔSCF's in PySCF."], "members": [{"member": "Ca_La–Mg_Al(0)", "note": "The Mg has 6 O at 1.96 to 2.14 Å.", "r²SCAN": 0.43, "HSE06": 0.45, "PBEsol": 0.41}, {"member": "F_O–Mg_Al(0)", "note": "The Mg has 5 O at 1.95 to 1.99 Å and 1 F at 2.02 Å.", "r²SCAN": 0.47, "HSE06": 0.49, "PBEsol": 0.45}, {"member": "Hf_Al–Mg_Al(0)", "note": "The Mg has 6 O at 1.95 to 2.01 Å.", "r²SCAN": 0.02, "HSE06": 0.03, "PBEsol": 0.03}, {"member": "Mg_Al–H_i(-2)", "note": "The Mg has 6 O at 1.99 to 2.06 Å and 1 H at 2.09 Å.", "r²SCAN": 0.08, "HSE06": 0.05, "PBEsol": 0.06}, {"member": "Mg_Al–H_i(0)", "note": "The Mg has 1 H at 1.88 Å and 6 O at 1.91 to 2.10 Å.", "r²SCAN": 0.44, "HSE06": 0.45, "PBEsol": 0.42}, {"member": "Mg_Al–N_O(+2)", "note": "The Mg has 5 O at 1.93 to 1.99 Å.", "r²SCAN": 0.77, "HSE06": 0.8, "PBEsol": 0.75}, {"member": "Mg_Al–Si_Al(0)", "note": "The Mg has 6 O at 1.99 to 2.06 Å.", "r²SCAN": 0.26, "HSE06": 0.27, "PBEsol": 0.26}, {"member": "Mg_Al–Sr_La(0)", "note": "The Mg has 6 O at 1.96 to 2.19 Å.", "r²SCAN": 0.51, "HSE06": 0.53, "PBEsol": 0.49}, {"member": "Mg_Al–v_Al(-2)", "note": "The Mg has 5 O at 1.94 to 1.99 Å.", "r²SCAN": 0.58, "HSE06": 0.6, "PBEsol": 0.55}, {"member": "Mg_Al–v_O(+1)", "note": "The Mg has 5 O at 1.90 to 1.97 Å.", "r²SCAN": 0.63, "HSE06": 0.67, "PBEsol": 0.61}, {"member": "Mg_Al–v_O(-1)", "note": "The Mg has 5 O at 1.98 to 2.01 Å.", "r²SCAN": -0.1, "HSE06": -0.12, "PBEsol": -0.06}], "agreement": {"margin": 0.1, "all methods": {"on_each_member's_sign": {"agree": 8, "disagree": 0, "too_close_to_tell": 3}, "on_each_pair's_order": {"agree": 44, "disagree": 0, "too_close_to_tell": 11}}, "HSE06 against r²SCAN": {"on_each_member's_sign": {"agree": 8, "disagree": 0, "too_close_to_tell": 3}, "on_each_pair's_order": {"agree": 46, "disagree": 0, "too_close_to_tell": 9}, "mean_difference": 0.0118, "mean_absolute_difference_as_percent_of_the_mean_size": 5.4, "mean_absolute_difference_in_changes_between_members_as_percent_of_their_mean_size": 6.9}, "PBEsol against r²SCAN": {"on_each_member's_sign": {"agree": 8, "disagree": 0, "too_close_to_tell": 3}, "on_each_pair's_order": {"agree": 44, "disagree": 0, "too_close_to_tell": 11}, "mean_difference": -0.0109, "mean_absolute_difference_as_percent_of_the_mean_size": 5.1, "mean_absolute_difference_in_changes_between_members_as_percent_of_their_mean_size": 6.0}}}]}